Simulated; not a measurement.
{"formula": "BaP15", "space_group": "P-1", "property": "plasma frequency and Fermi velocity", "method": {"name": "r²SCAN+rVV10", "program": "The DFT code and BoltzTraP2 26.3.1", "known_error": "In our tests on 28 metals, its plasma frequencies missed the measured ones by 13% in the median and were mostly too high, most of all in the magnets Fe and FeSn, at 1.7 and 2.6 times the measured."}, "notes": ["BoltzTraP2 interpolated the bands from 1264 irreducible k-points. The sums over the Fermi surface are at 300 K, without spin–orbit coupling. The plasma frequency is Drude's, unscreened. All electrons are taken to have one mean free path λ, which isn't calculated. Correlations that make electrons heavier are left out."], "structure": {"cell": {"a": 7.149, "b": 9.152, "c": 11.642, "alpha": 89.91, "beta": 101.51, "gamma": 107.97}, "sites": [["Ba", "2i", 0.2153, 0.2124, 0.5006], ["P", "2i", 0.0054, 0.3493, 0.9171], ["P", "2i", 0.0363, 0.8906, 0.1428], ["P", "2i", 0.0324, 0.433, 0.3272], ["P", "2i", 0.0934, 0.7703, 0.7965], ["P", "2i", 0.1245, 0.8973, 0.3327], ["P", "2i", 0.2221, 0.5779, 0.2176], ["P", "2i", 0.2531, 0.4985, 0.6802], ["P", "2i", 0.2763, 0.8841, 0.6717], ["P", "2i", 0.2998, 0.4608, 0.8753], ["P", "2i", 0.324, 0.9819, 0.083], ["P", "2i", 0.3318, 0.6938, 0.94], ["P", "2i", 0.3527, 0.7869, 0.3397], ["P", "2i", 0.3904, 0.2274, 0.127], ["P", "2i", 0.4538, 0.0953, 0.7827], ["P", "2i", 0.474, 0.7238, 0.6783]], "relaxed_in": "r²SCAN+rVV10", "starting_structure": "a guess, made by putting other elements into another crystal's structure, and relaxing or resizing it with learned potentials"}, "values": {"plasma_frequency_eV": 1.19, "rms_fermi_velocity_1e5_m_per_s": 1.97, "resistivity_times_mean_free_path_1e-16_ohm_m2": 76.7, "lowest_plasma_frequency_eV": 0.94, "highest_plasma_frequency_eV": 1.43, "resistivity_times_mean_free_path_along_best_axis_1e-16_ohm_m2": 55.5, "resistivity_times_mean_free_path_along_worst_axis_1e-16_ohm_m2": 116}, "ground_state": {"method": "r²SCAN+rVV10", "program": "dft", "energy_above_hull_meV_per_atom": 49, "magnetic_order": "none"}, "notes_on_the_results": {"notes": ["The plasma frequency is 1.43 eV at 24° from [110], 1.14 at 21° from [1−11] and 0.94 at 18° from c, with a root mean square of 1.19. On their own k-mesh, these sums have 0.31 states per eV and atom at the Fermi level.", "The resistivity times λ is 55.5 × 10⁻¹⁶ Ω m² at 14° from [110], 80.3 at 18° from [1−11] and 116 at 20° from [011], with a harmonic mean of 76.7.", "The remaining notes are on the crystal's structure and ground state.", "The ground state's Fermi level lies about 0.6 eV above a gap of about 0.9 eV, with 2 electrons between them for every 32 atoms."]}, "run_times": {"this_property": ["r²SCAN+rVV10 single point with band energies, 8 runs (32 atoms, 72 k-points): from 37 s (bands at 71 k-points) to 1.8 min (bands at 632 k-points) on 16 vCPUs, summing to 11 min.", "BoltzTraP2, band interpolation and Boltzmann transport, 4 runs (32 atoms, 5 bands): from 2 s (71 irreducible k-points) to 6 s (1,264 irreducible k-points) on 4 vCPUs (AMD EPYC), summing to 13 s.", "Together these used 2.9 vCPU-hours."]}}